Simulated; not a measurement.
{"formula": "KSrCuH4", "space_group": "P2_1/m", "property": "elastic stiffness", "method": {"name": "r²SCAN, from the stresses under strains of about 1% with the atoms relaxed, at 0 K", "program": "dft", "known_error": "In our tests of r²SCAN on semiconductors and insulators without moments, the bulk modulus was typically 6% from the measured one (167 crystals), and the shear modulus 4%, mostly too high (57)."}, "notes": ["The constants are the independent ones, in Voigt's notation, with x along a and y in the plane of a and b.", "The first three moduli are a polycrystal's, as Hill's means of Reuss's and Voigt's bounds, and they give the sound speeds and the Debye temperature. The hydrostatic bulk modulus is a single crystal's, in the limit of zero pressure. The minimum conductivity is Cahill's estimate of what vibrations alone would carry in the same solid fully disordered, at high temperature, and isn't the crystal's.", "An elastically stable crystal can still have unstable vibrations.", "The remaining notes are on the crystal's structure and ground state.", "The gap in r²SCAN is typically 20 to 30% too narrow, by our tests."], "values": {"bulk_modulus_GPa": 23.0, "shear_modulus_GPa": 12.3, "young_modulus_GPa": 31.3, "poisson_ratio": 0.27, "elastically_stable": true, "elastic_constants_GPa": {"C11": 49.7, "C12": 9.3, "C13": 13.6, "C22": 46.4, "C23": 13.7, "C33": 48.2, "C44": 8.3, "C55": 6.7, "C66": 17.9, "C15": -4.8, "C25": -2.7, "C35": -4.5, "C46": -2.6}, "density_g_per_cm3": 2.84, "hydrostatic_bulk_modulus_GPa": 21.8, "bulk_modulus_bounds_GPa": [21.8, 24.2], "shear_modulus_bounds_GPa": [10.8, 13.8], "universal_anisotropy_index": 1.5, "bulk_over_shear_modulus": 1.87, "young_moduli_along_x_y_z_GPa": [43.4, 41.7, 40.5], "linear_compressibilities_along_x_y_z_per_TPa": [15.9, 15.7, 14.3], "longitudinal_sound_speed_km_per_s": 3.72, "transverse_sound_speed_km_per_s": 2.08, "mean_sound_speed_km_per_s": 2.31, "debye_temperature_K": 272, "minimum_lattice_thermal_conductivity_W_per_m_K": 0.68}, "structure": {"cell": {"a": 5.489, "b": 5.521, "c": 7.528, "beta": 95.28}, "sites": [["K", "2e", 0.2403, 0.25, 0.4008], ["Sr", "2e", 0.7243, 0.25, 0.9828], ["Cu", "2e", 0.2146, 0.25, 0.8073], ["H", "2e", 0.2054, 0.25, 0.025], ["H", "2e", 0.9463, 0.25, 0.7028], ["H", "4f", 0.3887, 0.0208, 0.7674]], "relaxed_in": "r²SCAN", "starting_structure": "a guess, made by putting other elements into another crystal's structure, and relaxing or resizing it with learned potentials"}, "ground_state": {"method": "r²SCAN", "program": "dft", "energy_above_hull_meV_per_atom": 0, "magnetic_order": "none"}, "run_times": {"this_property": ["r²SCAN relaxation in a fixed cell for the elastic constants, 9 runs (14 atoms, 90 k-points): from 5 s to 68 s (both of those: 4 steps) on 16 vCPUs, summing to 2.8 min."]}}